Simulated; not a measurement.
{"formula": "FrK4I5", "space_group": "Immm", "property": "Bader charges", "method": {"name": "r²SCAN+rVV10, with Bader's analysis of the density", "program": "our DFT code", "known_error": "In our tests on over 100 crystals, our DFT code's and VASP's mean charges of an element differed by 0.01 e in the median, and by about 0.3 e at most, in perchlorates, where our DFT code's match a calculation with all the electrons."}, "notes": ["A Bader charge is not an oxidation state: in a salt it's usually smaller, and in an alloy it also counts how the atoms share the space.", "Our own script averages the atoms' charges, and gives any maximum of the density on a bond between two like atoms of a non-metal or metalloid to those atoms.", "The values leave out spin–orbit coupling.", "The remaining notes are on the crystal's structure and ground state.", "Nearly all the compounds of Fr from which the hull is built are copies of like elements' compounds, so a missing competing phase is likelier than usual.", "The gap of a halide in r²SCAN+rVV10 is typically 25 to 35% too narrow, by our tests.", "With spin–orbit coupling a gap in r²SCAN+rVV10 is usually too narrow, so it needn't be nearer the real one than the gap without."], "structure": {"cell": {"a": 5.027, "b": 7.269, "c": 25.527}, "sites": [["Fr", "2a", 0, 0, 0], ["K", "4i", 0, 0, 0.2066], ["K", "4i", 0, 0, 0.3982], ["I", "2d", 0.5, 0, 0.5], ["I", "4j", 0.5, 0, 0.113], ["I", "4j", 0.5, 0, 0.3024]], "relaxed_in": "r²SCAN+rVV10", "starting_structure": "a guess, made by putting other elements into another crystal's structure, with its cell estimated from like compounds, by learned potentials and a fit to DFT's volumes"}, "values": {"mean_charges_e": {"Fr": 0.8, "K": 0.84, "I": -0.83}, "mean_basin_volumes_Å3": {"Fr": 44.6, "K": 23.9, "I": 64.2}}, "ground_state": {"method": "r²SCAN+rVV10", "program": "our DFT code", "energy_above_hull_meV_per_atom": 31, "magnetic_order": "none"}, "run_times": {"this_property": ["Our DFT code, r²SCAN+rVV10 single point with Bader charges (10 atoms, 96 k-points): 76 s on 4 vCPUs (Intel Xeon)."]}}